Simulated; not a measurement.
{"property": "nucleation of a metal on a surface: a small cluster, flat against heaped", "metal": "Rh", "atoms": 3, "substrate": "Mo(110)", "series": ["Rh clusters on Mo(110), by the number of atoms", "Clusters of 3 atoms on Mo(110), by the metal", "Clusters of 3 Rh atoms, by the substrate"], "slab": "The slab was cut from the bulk crystal, and its lowest 48 atoms are held. Its cell has 96 atoms.", "method": "Plane-wave PAW DFT, with a dipole correction, a 3×3 k-mesh and 0.15 eV of Gaussian smearing, from which the energies are extrapolated to none. r²SCAN+rVV10 (cutoff 450 eV) chose the structures. RPBE (420 eV) and PBEsol (420 eV) relaxed those again wherever they give a value, with no wider search. Each of these has its own lattice constant. In the DFT code each final energy had a search for lower electronic states with collinear spins, which doesn't try every magnetic order. There is no spin–orbit, zero-point or thermal term, and no vibrations were calculated. The free atom is in each method's lowest state, which needn't be the real atom's.", "search": "The learned potentials PET-MAD-S v1.6.0 and PET-OMat-S v1.0.0 (with D3) relaxed 200 random, grown and altered starts, and any that split or came within 4.3 Å of its periodic image was dropped. r²SCAN+rVV10 at 450 eV on a 2×2 k-mesh shifted off Γ began to relax 8 of their low structures, and went on with 4, of which 1 had the full settings. A potential also chose some of the relaxations' steps, but every structure here ends on DFT's own forces (at most 0.06 eV/Å, or 0.08 in the other relaxed methods).", "definitions": "A cluster is heaped if an atom sits on top of others, or stands over 1.2 Å above one and clearly further from the slab, so an upright one counts. Any other is called flat, and can be tilted, puckered or even three-dimensional. Either may be a saddle. One under which a bond of the slab has parted counts apart, as reacted. Reactions, alloying and defects weren't searched for. But for their difference, the energies are of the lower of flat and heaped, and a positive binding is a gain.", "known_errors": "This method missed our own marks against measurements. In r²SCAN+rVV10, dimers' binding on metals had a median error of 47% (0.09 eV; always guessing the measured median gives 34%), too strong in 6 of 14, with the right sign in 10 of 11 changes over 0.1 eV. Lone atoms' binding, nearly all on metals, had a median error of 26% (0.53 eV; always guessing the measured median gives 15%), too strong in 21 of 26, with the right sign in 48 of 62 changes over 0.1 eV. Whether the flat cluster of six is the lower gave the observed wetting in 50 of 59 pairs, and wrongly said 'wets' in 9 and 'does not wet' in 0, while guessing that metals alone are wetted gets 50. No nitride, silica or passivated face was among these. A search of twice the effort from another seed, on 25 random pairs of this sort, ended over 0.1 eV lower for 8 of 129 structures and as much higher for 1 (by at most 1.2 eV, or 11% of that one's binding against free atoms). It found 6 forms that the first hadn't, and missed 3. With a denser mesh (and a metal one layer thicker) or a wider sheet, the binding per atom of 12 clusters of four against free atoms moved by at most 0.09 eV (2%). Heaped less flat moved by at most 0.11 eV (10% of its mean size), but for one case whose new search missed the lowest heap, by 2.0 eV.", "energies_eV": {"binding per atom, against lone adatoms": {"r²SCAN+rVV10": 0.1, "RPBE": 0.05, "PBEsol": 0.13}, "binding of the last atom, against a lone adatom": {"r²SCAN+rVV10": 0.23, "RPBE": 0.14, "PBEsol": 0.27}, "energy per atom over the bulk metal": {"r²SCAN+rVV10": -0.3, "RPBE": -0.51, "PBEsol": -0.24}, "binding per atom, against free atoms": {"r²SCAN+rVV10": 6.09, "RPBE": 5.49, "PBEsol": 6.91}}, "agreement_on_the_sign": {"binding per atom, against lone adatoms": "all 3 methods agree"}, "forms_not_found": {"heaped": "Of the heaped structures that r²SCAN+rVV10 followed, 2 became flat."}, "structures_in_r²SCAN+rVV10": {"surface_cell_ang": [[10.89, -7.7], [7.26, 10.27]], "flat": {"shape": "a line", "raised_atoms": 0, "distances_between_neighbours_ang": [2.78, 2.78], "each_atom's_nearest_in_the_slab_ang": ["Mo 2.41, Mo 2.49", "Mo 2.47, Mo 2.47, Mo 2.80, Mo 2.80", "Mo 2.41, Mo 2.49"], "heights_over_the_clean_slab's_highest_atom_but_H_ang": [1.85, 1.86, 1.85], "largest_move_of_a_slab_atom_but_H_ang": 0.15, "bader_charge_e": -1.81, "atoms'_Hirshfeld_moments_muB": [0.0, 0.0, 0.0], "moment_of_the_cell_muB": 0.0, "work_function_eV": 4.5, "binding_within_the_cluster_lifted_off_and_frozen_eV": 3.06, "binding_of_that_frozen_cluster_to_the_slab_eV": 15.21, "distance_to_its_periodic_image_ang": 9.5, "atoms_from_its_middle_ang": ["Rh -0.86 2.64 0.00", "Rh 0.00 0.00 0.01", "Rh 0.86 -2.64 0.00"], "nearest_slab_atoms_ang": ["Mo 0.03 3.95 -1.82", "Mo -0.03 -3.95 -1.82", "Mo -0.97 -1.39 -1.79", "Mo 0.96 1.40 -1.79", "Mo -1.83 1.17 -1.76", "Mo 1.83 -1.17 -1.76", "Mo 2.69 -3.81 -1.78", "Mo -2.69 3.81 -1.78"]}}, "lone_adatom": {"binding_against_the_free_atom_eV": {"r²SCAN+rVV10": 5.99, "RPBE": 5.45, "PBEsol": 6.79}, "in_r²SCAN+rVV10": {"each_atom's_nearest_in_the_slab_ang": ["Mo 2.43, Mo 2.43"], "heights_over_the_clean_slab's_highest_atom_but_H_ang": [1.83], "largest_move_of_a_slab_atom_but_H_ang": 0.09, "bader_charge_e": -0.66, "atoms'_Hirshfeld_moments_muB": [0.0], "moment_of_the_cell_muB": 0.0, "work_function_eV": 4.6}}, "free_atom's_unpaired_electrons": {"r²SCAN+rVV10": 3.0, "RPBE": 3.0, "PBEsol": 3.0}, "bulk_metal_cohesive_energy_eV": {"r²SCAN+rVV10": 5.79, "RPBE": 4.99, "PBEsol": 6.68}, "clean_slab_in_r²SCAN+rVV10": {"work_function_eV": 4.75}, "other_runs": "Those of the lone adatom, the clean slab and the other references are in this pair's record of two atoms, and each smaller cluster's in its own.", "run_times": ["search for a cluster's structures on the learned potential PET-MAD-S v1.6.0 (99 atoms): 479 s on 8 vCPUs (AMD EPYC).", "search for a cluster's structures on the learned potential PET-OMat-S v1.0.0 (99 atoms): 345 s on 8 vCPUs (AMD EPYC).", "r²SCAN+rVV10 points of a first look at a cluster (first steps chosen on PET-MAD-S v1.6.0, corrected to them), in the DFT code, 4 runs (99 atoms): 252 to 393 s each on 16 vCPUs (AMD EPYC, Intel Xeon).", "r²SCAN+rVV10 points of a first look at a cluster (first steps chosen on PET-OMat-S v1.0.0, corrected to them), in the DFT code, 4 runs (99 atoms): 264 to 735 s each on 16 vCPUs (AMD EPYC, Intel Xeon).", "r²SCAN+rVV10 points that relax a cluster (first steps chosen on PET-MAD-S v1.6.0, corrected to them), in the DFT code, 2 runs (99 atoms): 184 to 197 s each on 8 vCPUs (Intel Xeon).", "r²SCAN+rVV10 points that relax a cluster (first steps chosen on PET-OMat-S v1.0.0, corrected to them), in the DFT code, 2 runs (99 atoms): 1,560 to 2,599 s each on 16 vCPUs (Intel Xeon).", "r²SCAN+rVV10 points that relax a cluster, with the search for lower states (first steps chosen on PET-MAD-S v1.6.0, corrected to them), in the DFT code (99 atoms): 515 s on 32 vCPUs (AMD EPYC).", "RPBE points that relax a cluster, with the search for lower states (first steps chosen on PET-MAD-S v1.6.0, corrected to them), in the DFT code (99 atoms): 460 s on 32 vCPUs (Intel Xeon).", "PBEsol points that relax a cluster, with the search for lower states (first steps chosen on PET-MAD-S v1.6.0, corrected to them), in the DFT code (99 atoms): 371 s on 32 vCPUs (AMD EPYC).", "r²SCAN+rVV10 single points of a cluster lifted off its slab, with the search for lower states, in the DFT code (3 atoms): 266 s on 8 vCPUs (AMD EPYC)."]}